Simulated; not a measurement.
{"formula": "Ba2Ca2P2S", "space_group": "I4/mmm", "property": "Seebeck coefficient against doping and temperature", "of": {"carriers": "electrons"}, "method": {"name": "Boltzmann equation at a constant relaxation time, on r²SCAN's bands with spin–orbit coupling and without rVV10", "program": "The DFT code and BoltzTraP2 26.3.1", "known_error": "In our tests on 18 doped crystals with gaps under 1 eV in r²SCAN, it missed 76 measured coefficients by 24 μV/K in the median, and nine in ten by under 100. Our checks add no k-points between the lines that a note describes, so a value can occasionally be off by several times what they show, above all where many bands cross near an edge, as in a supercell."}, "notes": ["Each mass is that of one parabolic band with as many electrons and the same conductivity or Seebeck coefficient. Those are of the electrons alone, and count the undoped crystal's own among them.", "The values without an axis are for grains of all orientations side by side.", "While one sign of carrier conducts, the coefficient depends on how the relaxation time changes with energy, and not on its length. The second set of values has scattering in proportion to the density of states, which in doped crystals missed measurements by more, nearly always falling short, and sometimes had the wrong sign.", "The highest power factor is sought among the dopings of 10¹⁷ to 10²¹ per cm³ that give the coefficient the carriers' own sign, and leave the Fermi level within 0.5 eV of the gap.", "Doping only moves the Fermi level in the static crystal's bands, which is crude at 10²¹ per cm³. Phonon drag and polarons are left out, and whether the crystal can be so doped or so heated isn't calculated."], "caution": "Some of these results are doubtful; see the notes after them.", "values": {"net_doping_per_cm3": [1e+18, 1e+19, 1e+20, 1e+21], "seebeck_coefficient_microvolt_per_K": {"300 K": [-387, -199, -68, null], "600 K": [-485, -292, -126, null], "900 K": [-365, -346, -170, null]}, "seebeck_coefficient_with_scattering_by_density_of_states_microvolt_per_K": {"300 K": [-332, -147, -22, null], "600 K": [-420, -227, -67, null], "900 K": [-418, -281, -110, null]}, "seebeck_coefficient_by_axis_microvolt_per_K": {"a": {"300 K": [-387, -200, -70, null], "600 K": [-488, -295, -130, null], "900 K": [-428, -351, -173, null]}, "c": {"300 K": [-380, -191, -34, null], "600 K": [-443, -253, -59, null], "900 K": [182, -254, -87, null]}}, "conductivity_over_relaxation_time_1e18_per_ohm_m_s": {"300 K": [0.077, 0.75, 6.1, null], "600 K": [0.067, 0.65, 5.6, null], "900 K": [0.1, 0.58, 5.1, null]}, "conductivity_over_relaxation_time_by_axis_1e18_per_ohm_m_s": {"a": {"300 K": [0.11, 1.0, 8.6, null], "600 K": [0.093, 0.92, 8.0, null], "900 K": [0.14, 0.82, 7.4, null]}, "c": {"300 K": [0.018, 0.17, 1.1, null], "600 K": [0.014, 0.13, 0.84, null], "900 K": [0.032, 0.093, 0.61, null]}}, "undoped_seebeck_coefficient_microvolt_per_K": {"600 K": -272, "900 K": -224}, "undoped_seebeck_coefficient_with_scattering_by_density_of_states_microvolt_per_K": {"600 K": -618, "900 K": -426}, "undoped_seebeck_coefficient_by_axis_microvolt_per_K": {"a": {"600 K": -505, "900 K": -350}, "c": {"600 K": 547, "900 K": 395}}, "undoped_conductivity_over_relaxation_time_1e18_per_ohm_m_s": {"600 K": 0.0034, "900 K": 0.074}, "undoped_conductivity_over_relaxation_time_by_axis_1e18_per_ohm_m_s": {"a": {"600 K": 0.004, "900 K": 0.093}, "c": {"600 K": 0.0023, "900 K": 0.037}}, "undoped_carriers_of_each_sign_per_cm3": {"600 K": 3.6e+16, "900 K": 9.5e+17}, "fermi_level_above_the_conduction_band_bottom_eV": {"300 K": [-0.05, 0.02, 0.15, null], "600 K": [-0.16, -0.04, 0.13, null], "900 K": [-0.27, -0.12, 0.1, null]}, "conductivity_mass_in_electron_masses": {"300 K": [0.36, 0.37, 0.46, null], "600 K": [0.42, 0.43, 0.5, null], "900 K": [0.49, 0.49, 0.55, null]}, "seebeck_mass_in_electron_masses": {"300 K": [0.44, 0.44, 0.5, null], "600 K": [0.47, 0.48, 0.52, null], "900 K": [0.5, 0.51, 0.53, null]}, "highest_power_factor_over_relaxation_time_1e10_W_per_m_K2_s": {"300 K": 3.3, "600 K": 9.0, "900 K": 15}, "doping_at_that_power_factor_per_cm3": {"300 K": 3e+19, "600 K": 8e+19, "900 K": 1e+20}, "seebeck_coefficient_at_that_power_factor_microvolt_per_K": {"300 K": -135, "600 K": -138, "900 K": -152}, "gap_of_these_bands_eV": 0.79}, "structure": {"cell": {"a": 5.068, "c": 16.823}, "sites": [["Ba", "4e", 0, 0, 0.1817], ["Ca", "4c", 0, 0.5, 0], ["P", "4e", 0, 0, 0.3751], ["S", "2a", 0, 0, 0]], "relaxed_in": "r²SCAN+rVV10", "starting_structure": "a guess, made by putting other elements into a structure that a learned potential had relaxed, and scaling its cell"}, "ground_state": {"method": "r²SCAN+rVV10", "program": "dft", "energy_above_hull_meV_per_atom": 208, "magnetic_order": "none"}, "notes_on_the_results": {"notes": ["The undoped crystal's own electrons and holes change the coefficient by 10 μV/K or more up to 10¹⁸ per cm³ at 900 K, and the second set's often at heavier doping and lower temperature too. Those values hang on the gap, and on giving electrons and holes the same relaxation time. r²SCAN usually makes a gap too narrow. HSE06 gives these bands a gap of 1.13 eV.", "The bands have a gap of 0.79 eV, against a gap of 0.79 eV without spin–orbit coupling.", "Within 0.3 eV of their bottom, the conduction bands have minima at the zone-boundary point k = (0, 0, 1) (one valley). Here k is in the reciprocal axes of the conventional cell. Valleys with a barrier of under 15 meV between them count as one. Where two bands cross, the interpolation can make the crossing look like a valley.", "The sums count the calculated bands' states within 1.2 eV of the band edges, with BoltzTraP2's limit on the Fermi function's argument (fd._FD_XMAX) set to 60. For the second set, our script finds the mean squared velocity at each energy in bins of 0.005 meV, on up to eight randomly shifted k-meshes.", "BoltzTraP2 interpolated the bands from 309 k-points that symmetry leaves distinct, and misses further points near the edges by about 1 meV. The crystal's lattice planes lie up to 8.4 Å apart, so each k-point near a band edge was put on a line of 12 across the zone, at right angles to those planes. As a check, the sums were repeated with lines of half as many, and with a Fourier series that is smoother from one line to the next, each time with other random shifts. That changes the given tables of Seebeck coefficients and conductivities by 1% or less, with a coefficient's size taken as at least 86 μV/K and at most 500.", "The undoped values hang on the gap, and the coefficient above all on the assumption that electrons and holes have the same relaxation time. At 600 K they hold only for a perfect crystal, since a real one's defects can outnumber so few carriers. At 300 K so few carriers cross the gap that they aren't given.", "A null Seebeck coefficient at one doping is where the Fermi level would lie over 0.5 eV beyond the gap, which wasn't calculated.", "The remaining notes are on the crystal's structure and ground state.", "At its size, the gap in r²SCAN+rVV10 is typically 20 to 40% too narrow, by our tests, and can be under half the real one."]}, "run_times": {"this_property": ["r²SCAN single point, 2 runs (7 atoms): 8 s (75 k-points) and 10 s (243 k-points) on 4 vCPUs (AMD EPYC).", "r²SCAN single point with band energies, 2 runs (7 atoms, 100 k-points): 9 s (bands at 10 k-points) and 14 s (bands at 62 k-points) on 4 vCPUs (AMD EPYC).", "r²SCAN+SOC single point with band energies, 3 runs (7 atoms, 100 k-points): from 8 s (bands at 30 k-points) to 16 s (bands at 51 k-points) on 16 vCPUs (Intel Xeon), summing to 36 s.", "r²SCAN+SOC single point with band energies (7 atoms, 100 k-points, bands at 189 k-points): 85 s on 4 vCPUs (Intel Xeon).", "BoltzTraP2, band interpolation and Boltzmann transport, 3 runs (7 atoms, 8 bands): from 10 s to 13 s (both of those: 309 irreducible k-points) on 4 vCPUs (AMD EPYC), summing to 35 s.", "BoltzTraP2, band interpolation and search for valleys (7 atoms, 8 bands, 126 irreducible k-points): 2 s on 4 vCPUs (Intel Xeon).", "Together these used 20 vCPU-minutes."]}}